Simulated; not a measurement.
{"formula": "Fr6I2Cl3", "space_group": "C2/m", "property": "magnetic ground state among collinear orders", "method": {"name": "r²SCAN+rVV10", "program": "dft", "known_error": "On oxides and halides that come out as metals without a U in our tests, it told rightly whether a magnet has a net moment or is an antiferromagnet in 25 of 44, and gave moments to 32 of 38 that have no magnetic order."}, "notes": ["The values with spin–orbit coupling rest on a further run, with no atom moved and the spins started along c. All the others leave it out.", "The polarisation is averaged over about 0.1 eV.", "Nearly all the compounds of Fr from which the hull is built are copies of like elements' compounds, so a missing competing phase is likelier than usual.", "Without a U, r²SCAN+rVV10 can turn an insulating oxide or halide with moments into a metal.", "r²SCAN+rVV10 can give a metal moments that are too large, or that the real one lacks, and can choose the wrong order."], "caution": "Some of these results are doubtful; see the notes after them.", "values": {"magnetic_order": "ferromagnetic", "kind_of_order_is_decided_in_this_method": true, "net_moment_μB_per_formula_unit": 0.9, "magnetisation_T": 0.017, "with_spin_orbit": {"net_spin_moment_μB_per_formula_unit": 0.94}, "without_it_on_the_same_k_points": {"net_spin_moment_μB_per_formula_unit": 0.94}, "list_of_orders": [{"order": "parallel spins with another filling of the orbitals", "energy_meV_per_magnetic_atom": -13.6}, {"order": "parallel spins", "energy_meV_per_magnetic_atom": 0}]}, "structure": {"cell": {"a": 9.068, "b": 15.69, "c": 9.054, "beta": 109.59}, "sites": [["Fr", "4i", 0.268, 0, 0.2786], ["Fr", "8j", 0.2459, 0.1624, 0.7238], ["I", "4g", 0, 0.1656, 0], ["Cl", "2c", 0, 0, 0.5], ["Cl", "4h", 0, 0.3293, 0.5]], "relaxed_in": "r²SCAN+rVV10", "starting_structure": "a guess, made by putting other elements into another crystal's structure, with its cell estimated from like compounds, by learned potentials and a fit to DFT's volumes"}, "ground_state": {"method": "r²SCAN+rVV10", "program": "dft", "energy_above_hull_meV_per_atom": 76}, "notes_on_the_results": {"notes": ["By their coarse meshes of k-points, the list's energies can be several meV off.", "The moment lies between the atoms.", "This is the lowest state found from seven collinear starts. The list's distances and energies, per Fr or I atom, are from rougher runs with fewer k-points, on the structure relaxed from parallel spins. With the two compared states relaxed and with the full k-points, none of them lies lower.", "The majority spin has a gap of 0.77 eV, with the Fermi level within 0.05 eV of its lower edge."]}}